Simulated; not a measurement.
{"series": "Diffusion of Co in place of Al, with one Al vacancy, along interfaces of Al3Sc (L12)", "what_changes": "the liner or cap", "about": "These values are gathered from the members' own records, and the series may have further members that aren't given here. A pair of members is compared in the methods that have both. The methods disagree on it if two put it in opposite orders, each by more than any stated margin, and it's otherwise too close to tell if one is within that margin. Signs are counted likewise. A percentage is null where the mean size is within the margin. Agreement between methods doesn't show that they're right.", "quantities": [{"quantity": "migration barrier in the easiest direction, in eV", "methods_and_checks": ["r²SCAN forms and saddles in the DFT code, from a learned potential's search, with the other methods as single points on those structures, scaled to their own lattices. They're at 0 K, with one defect in a small periodic cell. Each migration barrier counts from the lowest state in its own cell, so an interface that binds the mover can have a higher one than the crystal and still carry more. A migration barrier leaves out the cost of forming the defect. Antisites weren't sought beside a guest, while one of the host's own defects stands for any small group that was found with that atom less or more. Guests weren't tried inside the liner or cap. This sort missed its lab check, of activation energies along wires' interfaces. Differences between liners or caps were off by 0.39 eV, or 128% of their measured size. Real liners and caps are often amorphous, and ours are crystals."], "members": [{"member": "coincidence interface of Al3Sc(111) with O-terminated α-quartz SiO2(0001)", "note": "For Co in place of Al, with one Al vacancy, at the interface: in this narrow cell it can travel through its periodic image, by a closed row of displaced atoms or by leaving a part of itself behind, which is no lone defect's route. Such forms, and the hops whose proposed paths do so, were set aside. ", "r²SCAN": 2.11, "PBEsol": 1.61, "RPBE": 1.89}, {"member": "coincidence interface of Al3Sc(111) with Ta-terminated WC-type TaN(0001)", "r²SCAN": 1.28, "PBEsol": 1.28, "RPBE": 1.14}, {"member": "coincidence interface of Al3Sc(111) with Ti-terminated TiN(111)", "r²SCAN": 1.25, "PBEsol": 1.19, "RPBE": 1.08}], "agreement": {"margin": 0.05, "PBEsol against r²SCAN": {"on_each_member's_sign": {"agree": 3, "disagree": 0}, "on_each_pair's_order": {"agree": 2, "disagree": 0, "too_close_to_tell": 1}, "mean_difference": -0.187, "mean_absolute_difference_as_percent_of_the_mean_size": 12.1, "mean_absolute_difference_in_changes_between_members_as_percent_of_their_mean_size": 58.1}, "RPBE against r²SCAN": {"on_each_member's_sign": {"agree": 3, "disagree": 0}, "on_each_pair's_order": {"agree": 2, "disagree": 0, "too_close_to_tell": 1}, "mean_difference": -0.177, "mean_absolute_difference_as_percent_of_the_mean_size": 11.4, "mean_absolute_difference_in_changes_between_members_as_percent_of_their_mean_size": 9.3}}}, {"quantity": "segregation energy of the lowest state, in eV (negative where it's bound)", "methods_and_checks": ["r²SCAN forms and saddles in the DFT code, from a learned potential's search, with the other methods as single points on those structures, scaled to their own lattices. They're at 0 K, with one defect in a small periodic cell. Each migration barrier counts from the lowest state in its own cell, so an interface that binds the mover can have a higher one than the crystal and still carry more. A migration barrier leaves out the cost of forming the defect. Antisites weren't sought beside a guest, while one of the host's own defects stands for any small group that was found with that atom less or more. Guests weren't tried inside the liner or cap. This sort missed its lab check, of activation energies along wires' interfaces. Differences between liners or caps were off by 0.39 eV, or 128% of their measured size. Real liners and caps are often amorphous, and ours are crystals. "], "members": [{"member": "coincidence interface of Al3Sc(111) with O-terminated α-quartz SiO2(0001)", "note": "For Co in place of Al, with one Al vacancy, at the interface: in this narrow cell it can travel through its periodic image, by a closed row of displaced atoms or by leaving a part of itself behind, which is no lone defect's route. Such forms, and the hops whose proposed paths do so, were set aside. ", "r²SCAN": -2.82, "PBEsol": -2.6, "RPBE": -2.79}, {"member": "coincidence interface of Al3Sc(111) with Ta-terminated WC-type TaN(0001)", "r²SCAN": 0.65, "PBEsol": 0.75, "RPBE": 0.72}, {"member": "coincidence interface of Al3Sc(111) with Ti-terminated TiN(111)", "r²SCAN": 0.36, "PBEsol": 0.53, "RPBE": 0.46}], "agreement": {"margin": 0.05, "PBEsol against r²SCAN": {"on_each_member's_sign": {"agree": 3, "disagree": 0}, "on_each_pair's_order": {"agree": 3, "disagree": 0}, "mean_difference": 0.163, "mean_absolute_difference_as_percent_of_the_mean_size": 12.8, "mean_absolute_difference_in_changes_between_members_as_percent_of_their_mean_size": 3.5}, "RPBE against r²SCAN": {"on_each_member's_sign": {"agree": 3, "disagree": 0}, "on_each_pair's_order": {"agree": 3, "disagree": 0}, "mean_difference": 0.0667, "mean_absolute_difference_as_percent_of_the_mean_size": 5.2, "mean_absolute_difference_in_changes_between_members_as_percent_of_their_mean_size": 2.0}}}, {"quantity": "migration barrier in the easiest direction less the perfect crystal's, in eV", "methods_and_checks": ["r²SCAN forms and saddles in the DFT code, from a learned potential's search, with the other methods as single points on those structures, scaled to their own lattices. They're at 0 K, with one defect in a small periodic cell. Each migration barrier counts from the lowest state in its own cell, so an interface that binds the mover can have a higher one than the crystal and still carry more. A migration barrier leaves out the cost of forming the defect. Antisites weren't sought beside a guest, while one of the host's own defects stands for any small group that was found with that atom less or more. Guests weren't tried inside the liner or cap. This sort missed its lab check, of activation energies along wires' interfaces. Differences between liners or caps were off by 0.39 eV, or 128% of their measured size. Real liners and caps are often amorphous, and ours are crystals."], "members": [{"member": "coincidence interface of Al3Sc(111) with O-terminated α-quartz SiO2(0001)", "note": "For Co in place of Al, with one Al vacancy, at the interface: in this narrow cell it can travel through its periodic image, by a closed row of displaced atoms or by leaving a part of itself behind, which is no lone defect's route. Such forms, and the hops whose proposed paths do so, were set aside. ", "r²SCAN": 0.71, "PBEsol": 0.12, "RPBE": 0.6}, {"member": "coincidence interface of Al3Sc(111) with Ta-terminated WC-type TaN(0001)", "r²SCAN": -0.12, "PBEsol": -0.15, "RPBE": -0.1}, {"member": "coincidence interface of Al3Sc(111) with Ti-terminated TiN(111)", "r²SCAN": -0.15, "PBEsol": -0.24, "RPBE": -0.16}], "agreement": {"margin": 0.05, "PBEsol against r²SCAN": {"on_each_member's_sign": {"agree": 3, "disagree": 0}, "on_each_pair's_order": {"agree": 2, "disagree": 0, "too_close_to_tell": 1}, "mean_difference": -0.237, "mean_absolute_difference_as_percent_of_the_mean_size": 72.4, "mean_absolute_difference_in_changes_between_members_as_percent_of_their_mean_size": 65.1}, "RPBE against r²SCAN": {"on_each_member's_sign": {"agree": 3, "disagree": 0}, "on_each_pair's_order": {"agree": 2, "disagree": 0, "too_close_to_tell": 1}, "mean_difference": -0.0333, "mean_absolute_difference_as_percent_of_the_mean_size": 14.3, "mean_absolute_difference_in_changes_between_members_as_percent_of_their_mean_size": 15.1}}}, {"quantity": "activation energy of that mover's dilute flux in the easiest direction less the perfect crystal's, in eV (with the segregation energy counted)", "methods_and_checks": ["r²SCAN forms and saddles in the DFT code, from a learned potential's search, with the other methods as single points on those structures, scaled to their own lattices. They're at 0 K, with one defect in a small periodic cell. Each migration barrier counts from the lowest state in its own cell, so an interface that binds the mover can have a higher one than the crystal and still carry more. A migration barrier leaves out the cost of forming the defect. Antisites weren't sought beside a guest, while one of the host's own defects stands for any small group that was found with that atom less or more. Guests weren't tried inside the liner or cap. This sort missed its lab check, of activation energies along wires' interfaces. Differences between liners or caps were off by 0.39 eV, or 128% of their measured size. Real liners and caps are often amorphous, and ours are crystals. "], "members": [{"member": "coincidence interface of Al3Sc(111) with O-terminated α-quartz SiO2(0001)", "note": "For Co in place of Al, with one Al vacancy, at the interface: in this narrow cell it can travel through its periodic image, by a closed row of displaced atoms or by leaving a part of itself behind, which is no lone defect's route. Such forms, and the hops whose proposed paths do so, were set aside. ", "r²SCAN": -2.11, "PBEsol": -2.48, "RPBE": -2.18}, {"member": "coincidence interface of Al3Sc(111) with Ta-terminated WC-type TaN(0001)", "r²SCAN": 0.53, "PBEsol": 0.6, "RPBE": 0.62}, {"member": "coincidence interface of Al3Sc(111) with Ti-terminated TiN(111)", "r²SCAN": 0.21, "PBEsol": 0.29, "RPBE": 0.3}], "agreement": {"margin": 0.05, "PBEsol against r²SCAN": {"on_each_member's_sign": {"agree": 3, "disagree": 0}, "on_each_pair's_order": {"agree": 3, "disagree": 0}, "mean_difference": -0.0733, "mean_absolute_difference_as_percent_of_the_mean_size": 18.2, "mean_absolute_difference_in_changes_between_members_as_percent_of_their_mean_size": 17.0}, "RPBE against r²SCAN": {"on_each_member's_sign": {"agree": 3, "disagree": 0}, "on_each_pair's_order": {"agree": 3, "disagree": 0}, "mean_difference": 0.0367, "mean_absolute_difference_as_percent_of_the_mean_size": 8.8, "mean_absolute_difference_in_changes_between_members_as_percent_of_their_mean_size": 6.1}}}]}